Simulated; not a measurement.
{"material": "P4₂/mnm MgSb₂O₆(100) on F-43m ErNiSb(110)", "family": "junctions of semiconductors and insulators", "design": {"substrate": "ErNiSb", "film": "MgSb2O6", "fit": 1}, "method": "One abrupt interface between two stoichiometric slabs in vacuum, at 0 K, with the film strained to the substrate. Indices are on the axes of each space group's standard setting. Each crystal was relaxed beforehand in r²SCAN+rVV10 in VASP. The learned potential PET-MAD ranked its faces and endings, and with D3 chose the arrangement, and but for magnetic metals and some other magnets set the film's thinning and inner displacements and each slab's far face, which DFT holds as they are. r²SCAN+rVV10 in our DFT code (PAW, 480 eV, dipole correction) relaxed up to 6 Å on each side of the interface, and the same atoms of each slab alone, for up to three pairs of endings. The values are those of the pair with the highest work of separation less the cost of its two cuts, which is the potential's less what the bare slabs gain in DFT. Band edges are those of the unstrained bulk crystals in HSE06, plus any spin–orbit shift from r²SCAN in VASP, lined up by the atoms' potentials in each slab's middle, and followed to the interface along any field there.", "check_against_measurements": {"summary": "The valence offsets were compared with published measurements on 103 pairs, whatever face was measured, and the conduction offsets on 40, many of them derived from measured gaps. They were 0.91 and 0.93 eV off (root mean square). Half of the valence offsets were within 0.38 eV, but 19 missed by over 1 eV, and the worst by 3.9 eV. Sorted afterwards, those with a face that is said to be made neutral by a partly filled plane, or with a warning of a field, did no better than predicting no change, and those with a gap of over 6 eV were about 1.2 eV off. The work and the dipole are unchecked. About a fifth of the library was added after this comparison: most of its magnets, ordered alloys and semimetals, every crystal of over 24 atoms, and those with Pr, Nd or a noble gas.", "properties": {"valence offset": {"bar": "missed, with a mean error in a change of 0.92 eV, against a bar of 0.35 and 1.76 for predicting no change", "least_change_taken_as_resolved": "0.95 eV"}, "conduction offset": {"bar": "missed, with a mean error in a change of 0.70 eV, against a bar of 0.35 and 1.42 for predicting no change", "least_change_taken_as_resolved": "0.95 eV"}}}, "known_limit": "Where our DFT code holds a lanthanide's 4f shell in the core, it uses pslibrary's PAW files with an added f projector. That projector was set by agreement with VASP, so a repeat in VASP isn't wholly independent.", "warnings": ["The 4f electrons of Er are held in the core, as for a trivalent atom, by pslibrary's PAW files with an added f projector that was set by agreement with VASP.", "Nothing tests how far the two crystals would react in time, or whether this interface could be grown. Other faces, endings or oxygen contents can give very different values."], "caution": "Some of these results are doubtful; see the notes after them.", "substrate": {"formula": "ErNiSb", "space_group": "F-43m", "lattice_lengths_A": [6.252, 6.252, 6.252], "face": "(110)", "cells_in_the_ending": 1, "outer_planes_before_relaxing": "ErNiSb, ErNiSb at 2.2 Å", "on_the_relaxed_bare_face": "each element's outermost atom lies at a depth of 0.0 Å for Sb, 0.1 Å for Er and 0.3 Å for Ni", "hse06_gap_eV": 0.4, "r2scan_rvv10_gap_without_spin_orbit_coupling_eV": 0.38, "spin_orbit_coupling_included": true, "bare_ionisation_energy_eV": 3.89, "bare_electron_affinity_eV": 3.5}, "film": {"formula": "MgSb2O6", "space_group": "P4_2/mnm", "lattice_lengths_A": [4.65, 4.65, 9.254], "face": "(100)", "cells_in_the_ending": 1, "outer_planes_before_relaxing": "O₃, MgSb₂ at 0.9 Å, O₃ at 1.8 Å, O₃ at 2.3 Å", "on_the_relaxed_bare_face": "each element's outermost atom lies at a depth of 0.0 Å for O, 0.9 Å for Mg and 1.1 Å for Sb", "note": "The lattice lengths are the unstrained crystal's, and the bare levels the strained film's.", "hse06_gap_eV": 3.27, "r2scan_rvv10_gap_without_spin_orbit_coupling_eV": 2.16, "spin_orbit_coupling_included": true, "bare_ionisation_energy_eV": 9.36, "bare_electron_affinity_eV": 6.08}, "fit": "2 cells of MgSb₂O₆(100) on 3 of ErNiSb(110), with [010] along [1-10], in 82.9 Å² and 234 atoms; the film is strained by +1.3% and −4.9% in the plane and +2.5% along its normal", "values": {"valence_offset_eV": -3.03, "conduction_offset_eV": -0.15, "work_of_separation_J_per_m2": 2.9, "shortest_distance_across_A": 2.0, "interface_dipole_eV": 2.43, "alignment": "staggered (type II), with the lower conduction edge in MgSb₂O₆ and the higher valence edge in ErNiSb"}, "standard_errors": {}, "definitions": {"valence_offset_eV": "The film's valence edge less the substrate's.", "conduction_offset_eV": "The film's conduction edge less the substrate's.", "work_of_separation_J_per_m2": "The energy to part the interface into two relaxed slabs, with the film still strained.", "shortest_distance_across_A": "The shortest distance between an atom of the substrate and one of the film.", "interface_dipole_eV": "How far joining raises the film's levels against the substrate's, from where a common vacuum level puts them."}, "search": ["the learned potential PET-MAD, with D3's dispersion, relaxed 32 placings, and has a work of separation of 2.90 J/m² for this one", "ErNiSb ends, before relaxing and in one cell of its face, in ErNiSb, ErNiSb at 2.2 Å", "MgSb₂O₆ ends, before relaxing and in one cell of its face, in O₃, MgSb₂ at 0.9 Å, O₃ at 1.8 Å, O₃ at 2.3 Å", "the potential has no spin, and was given Y in place of Er"], "other_endings": [], "bonding": "shortest distance across 2.00 Å (O–Sb, the film's atom first); contacts within 1.17 times their covalent radii and 0.7 Å of both atoms' shortest: O–Sb 3.6 per nm² at 2.00–2.06 Å, O–Ni 2.4 per nm² at 2.03–2.08 Å, O–Er 10.9 per nm² at 2.10–2.50 Å, Sb–Ni 2.4 per nm² at 2.62–2.73 Å", "structure": {"cell_A": [[4.421, 0.0, 0.0], [0.0, 18.755, 0.0], [0.0, 0.0, 53.76]], "symbols": "Er Ni Sb Er Ni Sb Er Ni Sb Er Ni Sb Er Ni Sb Er Ni Sb Er Ni Sb Er Ni Sb Er Ni Sb Er Ni Sb Er Ni Sb Er Ni Sb Er Ni Sb Er Ni Sb Er Ni Sb Er Ni Sb Er Ni Sb Er Ni Sb Er Ni Sb Er Ni Sb Er Ni Sb Er Ni Sb Er Ni Sb Er Ni Sb Er Ni Sb Er Ni Sb Er Ni Sb Er Ni Sb Er Ni Sb Er Ni Sb O O O Mg Sb Sb O O O O O O Mg Sb Sb O O O O O O Mg Sb Sb O O O O O O Mg Sb Sb O O O O O O Mg Sb Sb O O O O O O Mg Sb Sb O O O O O O Mg Sb Sb O O O O O O Mg Sb Sb O O O O O O Mg Sb Sb O O O O O O Mg Sb Sb O O O O O O Mg Sb Sb O O O O O O Mg Sb Sb O O O O O O Mg Sb Sb O O O O O O Mg Sb Sb O O O O O O Mg Sb Sb O O O O O O Mg Sb Sb O O O", "substrate_atoms": 90, "positions_from_the_learned_potential_A": [[2.21, 3.18, 6.58], [4.42, 1.49, 6.77], [2.21, 0.06, 6.52], [0.0, 0.0, 8.85], [2.21, 4.66, 8.84], [4.42, 3.14, 8.82], [2.21, 3.13, 11.09], [0.0, 1.56, 11.09], [2.21, 0.0, 11.09], [0.0, 6.25, 13.3], [2.21, 4.69, 13.3], [0.0, 3.13, 13.3], [2.21, 3.13, 15.51], [0.0, 1.56, 15.51], [2.21, 0.0, 15.51], [0.0, 0.0, 17.72], [2.21, 4.69, 17.72], [0.0, 3.13, 17.72], [2.21, 3.13, 19.93], [0.0, 1.56, 19.93], [2.21, 0.0, 19.93], [4.41, 0.03, 22.22], [2.21, 4.7, 22.18], [4.41, 3.14, 22.17], [2.19, 3.11, 24.4], [4.4, 1.53, 24.59], [2.19, 18.74, 24.48], [4.34, 0.05, 27.15], [2.17, 4.54, 26.79], [4.39, 3.36, 26.55], [2.21, 9.43, 6.58], [4.42, 7.75, 6.77], [2.21, 6.31, 6.52], [0.0, 6.25, 8.85], [2.21, 10.91, 8.84], [4.42, 9.39, 8.82], [2.21, 9.38, 11.09], [0.0, 7.81, 11.09], [2.21, 6.25, 11.09], [0.0, 12.5, 13.3], [2.21, 10.94, 13.3], [0.0, 9.38, 13.3], [2.21, 9.38, 15.51], [0.0, 7.81, 15.51], [2.21, 6.25, 15.51], [0.0, 6.25, 17.72], [2.21, 10.94, 17.72], [0.0, 9.38, 17.72], [2.21, 9.38, 19.93], [0.0, 7.81, 19.93], [2.21, 6.25, 19.93], [0.0, 6.27, 22.24], [2.22, 10.93, 22.14], [0.01, 9.37, 22.16], [2.24, 9.35, 24.37], [0.02, 7.79, 24.62], [2.22, 6.24, 24.57], [4.42, 6.64, 27.2], [2.26, 10.89, 26.72], [0.05, 9.67, 26.49], [2.21, 15.68, 6.58], [4.42, 14.0, 6.77], [2.21, 12.56, 6.52], [0.0, 12.5, 8.85], [2.21, 17.17, 8.84], [4.42, 15.64, 8.82], [2.21, 15.63, 11.09], [0.0, 14.07, 11.09], [2.21, 12.5, 11.09], [0.0, 18.75, 13.3], [2.21, 17.19, 13.3], [0.0, 15.63, 13.3], [2.21, 15.63, 15.51], [0.0, 14.07, 15.51], [2.21, 12.5, 15.51], [0.0, 12.5, 17.72], [2.21, 17.19, 17.72], [0.0, 15.63, 17.72], [2.21, 15.63, 19.93], [0.0, 14.07, 19.93], [2.21, 12.5, 19.93], [0.01, 12.5, 22.14], [2.2, 17.23, 22.12], [4.42, 15.64, 22.11], [2.2, 15.57, 24.25], [0.0, 14.03, 24.41], [2.23, 12.47, 24.35], [0.06, 12.78, 26.86], [2.18, 17.04, 26.49], [4.4, 15.83, 26.33], [0.35, 1.68, 47.24], [0.35, 5.09, 47.24], [0.56, 8.08, 47.11], [4.19, 3.39, 46.29], [4.23, 6.5, 46.15], [4.23, 0.27, 46.15], [3.13, 8.08, 45.44], [3.1, 5.02, 45.33], [3.1, 1.76, 45.33], [0.96, 0.28, 44.59], [0.95, 6.5, 44.58], [0.96, 3.39, 44.63], [1.96, 8.08, 43.74], [1.91, 1.83, 43.77], [1.91, 4.95, 43.77], [2.83, 3.39, 42.92], [2.86, 6.46, 42.88], [2.86, 0.31, 42.88], [0.65, 1.78, 42.26], [0.65, 4.99, 42.26], [0.63, 8.08, 42.22], [4.14, 3.39, 41.37], [4.14, 6.51, 41.37], [4.14, 0.26, 41.37], [3.24, 8.08, 40.51], [3.23, 5.0, 40.47], [3.23, 1.78, 40.47], [1.02, 0.31, 39.89], [1.02, 6.47, 39.89], [1.03, 3.39, 39.85], [1.93, 8.08, 38.99], [1.93, 1.82, 38.99], [1.93, 4.95, 38.99], [2.83, 3.39, 38.12], [2.84, 6.47, 38.09], [2.84, 0.31, 38.09], [0.63, 1.78, 37.51], [0.63, 4.99, 37.51], [0.62, 8.08, 37.47], [4.14, 3.39, 36.61], [4.14, 6.51, 36.61], [4.14, 0.26, 36.61], [3.24, 8.08, 35.74], [3.23, 5.0, 35.71], [3.23, 1.78, 35.71], [1.02, 0.31, 35.13], [1.02, 6.47, 35.12], [1.03, 3.39, 35.09], [1.93, 8.08, 34.22], [1.93, 1.82, 34.22], [1.93, 4.95, 34.22], [2.83, 3.4, 33.36], [2.84, 6.47, 33.3], [2.86, 0.28, 33.38], [0.66, 1.77, 32.71], [0.65, 5.01, 32.68], [0.63, 8.04, 32.63], [4.12, 3.37, 31.85], [4.12, 6.5, 31.81], [4.11, 0.27, 31.88], [3.23, 8.06, 30.89], [3.14, 5.02, 30.93], [3.09, 1.74, 31.09], [0.79, 0.33, 30.19], [0.82, 6.38, 30.09], [0.95, 3.4, 30.3], [1.76, 8.03, 29.45], [1.89, 1.85, 29.42], [1.96, 4.9, 29.35], [0.08, 1.97, 28.02], [2.36, 6.7, 28.01], [2.18, 18.33, 27.95], [0.35, 11.06, 47.24], [0.35, 14.47, 47.24], [0.56, 17.45, 47.11], [4.19, 12.76, 46.29], [4.23, 15.88, 46.15], [4.23, 9.65, 46.15], [3.13, 17.45, 45.44], [3.1, 14.4, 45.33], [3.1, 11.13, 45.33], [0.96, 9.65, 44.59], [0.95, 15.88, 44.58], [0.96, 12.76, 44.63], [1.96, 17.45, 43.74], [1.91, 11.21, 43.77], [1.91, 14.32, 43.77], [2.83, 12.77, 42.92], [2.86, 15.84, 42.88], [2.86, 9.69, 42.88], [0.65, 11.16, 42.26], [0.65, 14.37, 42.26], [0.63, 17.45, 42.22], [4.14, 12.76, 41.37], [4.14, 15.89, 41.37], [4.14, 9.64, 41.37], [3.24, 17.45, 40.51], [3.23, 14.37, 40.47], [3.23, 11.16, 40.47], [1.02, 9.68, 39.89], [1.02, 15.85, 39.89], [1.03, 12.76, 39.85], [1.93, 17.45, 38.99], [1.93, 11.2, 38.99], [1.93, 14.33, 38.99], [2.83, 12.76, 38.12], [2.84, 15.84, 38.09], [2.84, 9.69, 38.09], [0.63, 11.16, 37.51], [0.63, 14.37, 37.51], [0.62, 17.45, 37.47], [4.14, 12.76, 36.61], [4.14, 15.89, 36.61], [4.14, 9.64, 36.61], [3.24, 17.45, 35.74], [3.23, 14.37, 35.71], [3.23, 11.16, 35.71], [1.02, 9.68, 35.13], [1.02, 15.85, 35.12], [1.03, 12.76, 35.09], [1.93, 17.45, 34.22], [1.93, 11.2, 34.22], [1.93, 14.33, 34.22], [2.84, 12.75, 33.34], [2.86, 15.86, 33.34], [2.83, 9.67, 33.28], [0.65, 11.16, 32.7], [0.68, 14.36, 32.69], [0.65, 17.46, 32.63], [4.18, 12.79, 31.78], [4.13, 15.86, 31.83], [4.14, 9.63, 31.83], [3.22, 17.47, 30.98], [3.18, 14.37, 30.96], [3.33, 11.17, 30.84], [1.09, 9.65, 30.42], [0.92, 15.9, 30.28], [1.09, 12.77, 29.96], [1.81, 17.52, 29.71], [2.0, 11.1, 29.37], [2.0, 14.49, 29.21], [2.35, 12.74, 27.5], [0.15, 14.58, 27.98], [0.23, 8.53, 28.13]], "relaxed_positions_A": [[2.21, 3.18, 6.58], [4.42, 1.49, 6.77], [2.21, 0.06, 6.52], [0.0, 0.0, 8.85], [2.21, 4.66, 8.84], [4.42, 3.14, 8.82], [2.21, 3.13, 11.09], [0.0, 1.56, 11.09], [2.21, 0.0, 11.09], [0.0, 6.25, 13.3], [2.21, 4.69, 13.3], [0.0, 3.13, 13.3], [2.21, 3.13, 15.51], [0.0, 1.56, 15.51], [2.21, 0.0, 15.51], [0.0, 0.0, 17.72], [2.21, 4.69, 17.72], [0.0, 3.13, 17.72], [2.21, 3.13, 19.93], [0.0, 1.56, 19.93], [2.21, 0.0, 19.93], [4.41, 0.02, 22.18], [2.21, 4.7, 22.16], [4.41, 3.13, 22.15], [2.19, 3.1, 24.37], [4.39, 1.59, 24.45], [2.19, 18.74, 24.39], [4.34, 0.12, 26.95], [2.16, 4.59, 26.68], [4.39, 3.36, 26.47], [2.21, 9.43, 6.58], [4.42, 7.75, 6.77], [2.21, 6.31, 6.52], [0.0, 6.25, 8.85], [2.21, 10.91, 8.84], [4.42, 9.39, 8.82], [2.21, 9.38, 11.09], [0.0, 7.81, 11.09], [2.21, 6.25, 11.09], [0.0, 12.5, 13.3], [2.21, 10.94, 13.3], [0.0, 9.38, 13.3], [2.21, 9.38, 15.51], [0.0, 7.81, 15.51], [2.21, 6.25, 15.51], [0.0, 6.25, 17.72], [2.21, 10.94, 17.72], [0.0, 9.38, 17.72], [2.21, 9.38, 19.93], [0.0, 7.81, 19.93], [2.21, 6.25, 19.93], [-0.0, 6.25, 22.2], [2.21, 10.93, 22.13], [0.0, 9.37, 22.13], [2.22, 9.32, 24.33], [0.0, 7.82, 24.47], [2.2, 6.24, 24.45], [4.4, 6.62, 27.03], [2.22, 10.89, 26.54], [0.02, 9.66, 26.41], [2.21, 15.68, 6.58], [4.42, 14.0, 6.77], [2.21, 12.56, 6.52], [0.0, 12.5, 8.85], [2.21, 17.17, 8.84], [4.42, 15.64, 8.82], [2.21, 15.63, 11.09], [0.0, 14.07, 11.09], [2.21, 12.5, 11.09], [0.0, 18.75, 13.3], [2.21, 17.19, 13.3], [0.0, 15.63, 13.3], [2.21, 15.63, 15.51], [0.0, 14.07, 15.51], [2.21, 12.5, 15.51], [0.0, 12.5, 17.72], [2.21, 17.19, 17.72], [0.0, 15.63, 17.72], [2.21, 15.63, 19.93], [0.0, 14.07, 19.93], [2.21, 12.5, 19.93], [0.0, 12.49, 22.13], [2.2, 17.2, 22.11], [4.42, 15.64, 22.1], [2.2, 15.56, 24.27], [-0.0, 14.04, 24.35], [2.22, 12.47, 24.3], [0.05, 12.77, 26.77], [2.17, 17.07, 26.39], [4.41, 15.84, 26.37], [0.37, 1.72, 47.11], [0.38, 5.12, 47.11], [0.59, 8.11, 46.98], [4.22, 3.42, 46.16], [4.25, 6.54, 46.02], [4.25, 0.3, 46.02], [3.15, 8.11, 45.31], [3.12, 5.05, 45.2], [3.13, 1.79, 45.2], [0.98, 0.31, 44.46], [0.98, 6.53, 44.46], [0.99, 3.42, 44.5], [1.98, 8.11, 43.61], [1.94, 1.86, 43.64], [1.94, 4.98, 43.64], [2.85, 3.42, 42.79], [2.89, 6.5, 42.75], [2.89, 0.35, 42.75], [0.67, 1.82, 42.13], [0.67, 5.03, 42.13], [0.65, 8.11, 42.09], [4.16, 3.42, 41.24], [4.16, 6.55, 41.24], [4.16, 0.3, 41.24], [3.27, 8.11, 40.38], [3.25, 5.03, 40.34], [3.25, 1.81, 40.34], [1.04, 0.34, 39.76], [1.04, 6.5, 39.76], [1.06, 3.42, 39.72], [1.95, 8.11, 38.86], [1.95, 1.86, 38.86], [1.95, 4.99, 38.86], [2.85, 3.42, 38.0], [2.86, 6.5, 37.96], [2.86, 0.34, 37.96], [0.65, 1.82, 37.38], [0.65, 5.03, 37.38], [0.64, 8.11, 37.34], [4.16, 3.42, 36.48], [4.16, 6.55, 36.48], [4.16, 0.3, 36.48], [3.27, 8.11, 35.61], [3.25, 5.03, 35.58], [3.25, 1.81, 35.58], [1.04, 0.34, 35.0], [1.04, 6.5, 34.99], [1.06, 3.42, 34.96], [1.95, 8.11, 34.09], [1.95, 1.86, 34.09], [1.95, 4.99, 34.09], [2.87, 3.43, 33.26], [2.88, 6.51, 33.21], [2.89, 0.32, 33.26], [0.68, 1.8, 32.61], [0.67, 5.05, 32.58], [0.65, 8.09, 32.52], [4.14, 3.4, 31.72], [4.14, 6.54, 31.69], [4.13, 0.31, 31.74], [3.22, 8.1, 30.79], [3.15, 5.06, 30.87], [3.13, 1.77, 30.95], [0.86, 0.36, 30.1], [0.86, 6.43, 30.02], [0.99, 3.45, 30.18], [1.76, 8.07, 29.26], [1.9, 1.88, 29.26], [2.0, 4.94, 29.27], [0.08, 1.97, 27.95], [2.32, 6.71, 27.83], [2.23, 18.52, 27.81], [0.37, 11.1, 47.11], [0.38, 14.5, 47.11], [0.59, 17.49, 46.98], [4.22, 12.8, 46.16], [4.25, 15.92, 46.02], [4.25, 9.68, 46.02], [3.15, 17.49, 45.31], [3.12, 14.43, 45.2], [3.13, 11.17, 45.2], [0.98, 9.69, 44.46], [0.98, 15.91, 44.46], [0.99, 12.8, 44.5], [1.98, 17.49, 43.61], [1.94, 11.24, 43.64], [1.94, 14.36, 43.64], [2.85, 12.8, 42.79], [2.89, 15.88, 42.75], [2.89, 9.73, 42.75], [0.67, 11.2, 42.13], [0.67, 14.41, 42.13], [0.65, 17.49, 42.09], [4.16, 12.8, 41.24], [4.16, 15.92, 41.24], [4.16, 9.68, 41.24], [3.27, 17.49, 40.38], [3.25, 14.41, 40.34], [3.25, 11.19, 40.34], [1.04, 9.72, 39.76], [1.04, 15.88, 39.76], [1.06, 12.8, 39.72], [1.95, 17.49, 38.86], [1.95, 11.24, 38.86], [1.95, 14.36, 38.86], [2.85, 12.8, 38.0], [2.86, 15.88, 37.96], [2.86, 9.72, 37.96], [0.65, 11.19, 37.38], [0.65, 14.41, 37.38], [0.64, 17.49, 37.34], [4.16, 12.8, 36.48], [4.16, 15.92, 36.48], [4.16, 9.68, 36.48], [3.27, 17.49, 35.61], [3.25, 14.41, 35.58], [3.25, 11.19, 35.58], [1.04, 9.72, 35.0], [1.04, 15.88, 34.99], [1.06, 12.8, 34.96], [1.95, 17.49, 34.09], [1.95, 11.24, 34.09], [1.95, 14.36, 34.09], [2.87, 12.79, 33.24], [2.89, 15.88, 33.22], [2.87, 9.71, 33.19], [0.68, 11.19, 32.59], [0.69, 14.41, 32.59], [0.64, 17.49, 32.53], [4.22, 12.83, 31.66], [4.13, 15.9, 31.7], [4.16, 9.67, 31.71], [3.22, 17.5, 30.85], [3.21, 14.4, 30.84], [3.3, 11.21, 30.8], [1.06, 9.7, 30.25], [0.95, 15.95, 30.16], [1.11, 12.78, 29.88], [1.85, 17.54, 29.49], [2.05, 11.15, 29.26], [1.98, 14.51, 29.08], [2.35, 12.75, 27.46], [0.14, 14.51, 27.93], [0.16, 8.47, 28.01]], "largest_force_eV_per_A": 0.05}, "notes_on_the_results": {"warnings": ["The joined cell has next to no gap in r²SCAN, so the offsets depend on how the states there are filled.", "The joined cell has rearranged, moving an atom of O in MgSb₂O₆ by 2.3 Å, and another search could end elsewhere.", "The crystals have begun to react or mix, and the values include that. These atoms have lost at least half of their shortest bonds to their own crystal, and are bonded to the other: 2 O of MgSb₂O₆ (from Sb to Sb) and 1 O of MgSb₂O₆ (from Mg to Sb)."]}, "run_times": ["structure search with the learned potential PET-MAD and D3 (234 atoms): 1,282 s on 16 vCPUs (AMD EPYC).", "r²SCAN+rVV10 potentials and edges of a bulk crystal in our DFT code, 2 runs (3 to 18 atoms): 5 to 7 s each on 16 vCPUs (AMD EPYC).", "HSE06 band edges of a bulk crystal in our DFT code (3 atoms): 26 s on 16 vCPUs (AMD EPYC).", "HSE06 band edges of a bulk crystal in our DFT code (18 atoms): 8 s on 16 vCPUs (AMD EPYC).", "r²SCAN+rVV10 relaxation of a slab in our DFT code, 3 runs (90 to 234 atoms): 165 to 3,871 s each on 16 vCPUs (AMD EPYC, Intel Xeon).", "r²SCAN+rVV10 single point of a slab in our DFT code, 3 runs (90 to 234 atoms): 106 to 523 s each on 16 vCPUs (AMD EPYC)."]}